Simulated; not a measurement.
{"material": "amorphous La₃₇Si₃₆Sc₂₇ oxynitride with 31% N", "family": "silicate, aluminate and oxynitride glasses", "design": {"Al": 0, "Mg": 0, "Sr": 0, "La": 37, "Y": 0, "Sc": 27, "Ta": 0, "Ti": 0, "nitrogen": 31}, "nominal_atomic_percent": {"La": 15.07, "Si": 14.67, "Sc": 11.0, "O": 40.89, "N": 18.37}, "method": "One small cell of this glass, which a learned potential quenched from the melt. r²SCAN in the DFT code relaxed the atoms without spin, in a cell whose volume the potential had set, and HSE06 was run on the result. A gap lies between a cell's highest filled and lowest empty levels at Γ, so tail and defect states count. The formation energy is from the elements' crystals and O₂ and N₂ molecules, with no correction. The quench is many orders of magnitude faster than any real melt's, and the glass has no hydrogen or pores, so a deposited film may be denser or lighter. This composition may crystallise, unmix or lose nitrogen when it is really melted.", "check_against_measurements": "None of these values has been checked against measurements.", "atoms_in_the_cell": {"La": 12, "N": 15, "O": 33, "Sc": 9, "Si": 12}, "shows_crystalline_order": false, "formation_energy_ev_per_atom": -2.803, "r2scan_gap_ev": 3.08, "hse06_gap_ev": 3.936, "relaxation": {"converged": true, "steps": 7, "energy_change_ev": -0.192, "largest_force_left_ev_per_angstrom": 0.018}, "structure_from_the_learned_potential": {"cubic_cell_side_angstrom": 10.437, "positions_angstrom": {"La": [[3.843, 4.935, 4.714], [0.271, 6.073, 7.121], [6.096, 7.602, 2.8], [0.751, 9.376, 10.203], [6.831, 3.965, 2.502], [7.633, 5.854, 9.255], [3.256, 0.956, 8.488], [3.789, 5.142, 8.637], [5.32, 0.713, 1.402], [3.032, 1.017, 4.607], [9.348, 1.425, 4.727], [1.096, 7.481, 3.745]], "N": [[2.304, 3.998, 10.295], [0.132, 5.653, 4.732], [5.662, 1.18, 9.066], [4.119, 7.523, 7.394], [3.456, 8.972, 9.601], [8.006, 9.753, 4.247], [10.112, 3.386, 6.907], [7.172, 1.649, 6.037], [6.775, 8.047, 9.532], [9.346, 7.703, 0.021], [1.857, 6.757, 8.845], [7.398, 9.341, 1.475], [1.6, 9.341, 7.737], [9.859, 4.914, 9.238], [8.101, 2.63, 8.982]], "O": [[5.857, 3.568, 7.592], [7.734, 6.594, 4.289], [1.894, 7.887, 1.174], [3.947, 6.398, 0.327], [5.028, 0.301, 3.642], [9.421, 8.08, 2.636], [8.901, 3.573, 3.729], [5.756, 8.147, 5.175], [5.84, 4.003, 10.022], [1.091, 10.072, 5.004], [8.278, 6.256, 6.95], [0.303, 2.795, 1.477], [2.132, 1.179, 0.164], [1.245, 2.859, 4.674], [7.351, 1.955, 1.517], [10.105, 8.224, 6.065], [2.258, 4.469, 6.687], [4.17, 9.897, 6.192], [9.67, 0.255, 2.162], [7.031, 9.454, 7.036], [6.465, 4.186, 5.071], [2.386, 4.953, 2.943], [8.757, 10.227, 9.743], [0.176, 2.27, 9.452], [3.26, 7.49, 4.818], [7.756, 6.065, 1.475], [4.578, 2.872, 2.173], [9.741, 0.269, 6.881], [5.061, 5.514, 2.824], [2.054, 1.843, 6.824], [4.516, 2.604, 5.591], [10.408, 5.861, 1.832], [4.358, 8.761, 1.685]], "Sc": [[0.43, 4.241, 3.224], [0.939, 5.72, 10.381], [8.52, 5.053, 5.183], [9.009, 1.568, 0.619], [6.235, 10.371, 5.212], [7.95, 0.679, 7.84], [7.978, 8.004, 5.718], [3.714, 4.544, 1.485], [5.516, 9.013, 8.419]], "Si": [[1.339, 2.632, 0.207], [8.58, 9.564, 2.672], [9.175, 6.875, 1.5], [7.988, 8.84, 10.378], [3.468, 7.962, 0.596], [9.636, 3.362, 8.568], [6.069, 2.92, 6.046], [2.708, 8.107, 8.268], [1.26, 3.178, 6.32], [0.472, 9.613, 6.473], [4.266, 8.249, 5.858], [6.359, 2.763, 9.025]]}}, "structure_relaxed_by_dft": {"cubic_cell_side_angstrom": 10.437, "positions_angstrom": {"La": [[3.832, 4.94, 4.741], [0.299, 6.123, 7.124], [6.056, 7.612, 2.816], [0.731, 9.402, 10.221], [6.843, 3.95, 2.534], [7.627, 5.846, 9.251], [3.253, 0.906, 8.441], [3.785, 5.156, 8.684], [5.358, 0.69, 1.373], [3.048, 1.035, 4.574], [9.375, 1.419, 4.722], [1.072, 7.491, 3.733]], "N": [[2.289, 4.015, 10.333], [0.128, 5.669, 4.72], [5.709, 1.122, 9.048], [4.158, 7.534, 7.432], [3.448, 8.988, 9.614], [8.0, 9.791, 4.212], [10.097, 3.424, 6.881], [7.193, 1.66, 6.003], [6.775, 8.057, 9.507], [9.342, 7.704, 0.034], [1.903, 6.72, 8.867], [7.366, 9.328, 1.461], [1.588, 9.276, 7.711], [9.858, 4.924, 9.223], [8.1, 2.645, 8.966]], "O": [[5.843, 3.546, 7.587], [7.72, 6.592, 4.317], [1.893, 7.869, 1.157], [4.015, 6.421, 0.365], [5.025, 0.289, 3.635], [9.377, 8.059, 2.664], [8.917, 3.567, 3.752], [5.735, 8.148, 5.184], [5.814, 3.957, 10.029], [1.092, 10.092, 4.997], [8.283, 6.271, 6.945], [0.287, 2.77, 1.458], [2.147, 1.194, 0.147], [1.276, 2.897, 4.68], [7.381, 1.976, 1.484], [10.09, 8.225, 6.014], [2.275, 4.463, 6.72], [4.172, 9.908, 6.204], [9.69, 0.206, 2.091], [7.03, 9.483, 7.037], [6.439, 4.2, 5.086], [2.401, 4.95, 2.957], [8.749, 10.233, 9.729], [0.178, 2.267, 9.427], [3.215, 7.503, 4.877], [7.731, 6.066, 1.485], [4.584, 2.86, 2.18], [9.761, 0.256, 6.885], [5.062, 5.491, 2.854], [2.027, 1.84, 6.831], [4.523, 2.58, 5.571], [10.384, 5.85, 1.823], [4.329, 8.774, 1.707]], "Sc": [[0.414, 4.267, 3.257], [0.918, 5.719, 10.39], [8.513, 5.046, 5.202], [9.021, 1.59, 0.596], [6.237, 10.377, 5.192], [7.975, 0.68, 7.808], [7.968, 7.973, 5.742], [3.734, 4.539, 1.524], [5.561, 9.078, 8.429]], "Si": [[1.332, 2.634, 0.193], [8.566, 9.562, 2.641], [9.149, 6.87, 1.514], [7.985, 8.847, 10.367], [3.471, 7.971, 0.602], [9.641, 3.364, 8.55], [6.068, 2.917, 6.036], [2.726, 8.094, 8.295], [1.259, 3.19, 6.331], [0.472, 9.594, 6.45], [4.258, 8.255, 5.887], [6.358, 2.735, 9.023]]}}, "run_times": ["a learned potential's quench at 7 K/ps in LAMMPS, 4 melts to a run, 4 runs (400 atoms): 3,536 to 3,574 s each on 4 vCPUs (AMD EPYC).", "a learned potential's quench of 6 small cells in LAMMPS (81 atoms): 215 s on 4 vCPUs (AMD EPYC).", "r²SCAN relaxation, 6 runs (76 to 81 atoms): 52 to 103 s each on 16 vCPUs (AMD EPYC, Intel Xeon).", "r²SCAN single point, 6 runs (76 to 81 atoms): 6 to 14 s each on 16 vCPUs (AMD EPYC).", "HSE06 single point, 6 runs (76 to 81 atoms): 17 to 33 s each on 16 vCPUs (AMD EPYC, Intel Xeon)."]}